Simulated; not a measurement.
{"property": "how strain changes a point defect's energies", "host": "4H-SiC", "formula": "SiC", "defect": "Si on a site of C paired with a vacancy of C", "symbol": "Si_C–v_C", "method": "Plane-wave PAW DFT, in a supercell of 400 sites with one k-point at Γ, Gaussian smearing of 0.01 eV and no symmetry, at 0 K and without vibrations, dispersion or spin–orbit coupling. Each charge starts from its own lowest site, structure and spin, which a search of many sites, rebonded shapes and random moves had found in r²SCAN and HSE06, without strain and with an older build. HSE06 relaxed the atoms to 0.005 eV/Å without strain, and to 0.01 at each strain of the series. DD-r²SCAN and r²SCAN each moved the atoms again, without strain. Each method has its own lattice and elastic constants, and its cutoff's middle is 390 eV in HSE06, 450 eV in DD-r²SCAN and 450 eV in r²SCAN. DD-r²SCAN is a dielectric-dependent global hybrid on r²SCAN, whose 15.1% of exact exchange is the inverse of r²SCAN's optical permittivity. G₀W₀ gives only the slope of the host's gap, on r²SCAN's orbitals and lattice and among 6×6×2 k-points. Each relaxed cell was searched for lower electronic states, with an open shell's net spin held. A strained one starts from the unstrained structure and magnetic order, so another form may come lower under strain. Dipoles come from the stress less the perfect supercell's, averaged over the defect's own symmetry. Charged formation energies have Kumagai and Oba's correction, with r²SCAN's static permittivity and its slope in the strain. Their dipoles take the band edge's own slope, in place of the program's estimated offset.", "known_error": "Against measurements, and as a share of their mean size, HSE06 missed the volumes of 12 dopants in Si, Ge, GaAs and diamond by 20% on average, the pressure shifts of 16 levels in Si, Ge, GaAs and InP by 19%, and the traceless dipoles of 6 defects in Si and diamond by 26%, with every clear sign right. Most of those levels' shifts are largely the band's own. No other host was checked, and so no oxide or nitride.", "definitions": "Strain and stress are positive in tension. The conventional cell's a lies along x and its b in the plane of x and y, and tensors are listed as xx, yy, zz, yz, xz and xy. The elastic dipole is minus the formation energy's slope in the strain, with the atoms' chemical potentials fixed. The relaxation volume is that energy's slope in the pressure, where 1 Å³ is 6.24 meV/GPa. It's the crystal's change of volume at a fixed number of sites. An atom's listed neighbours are only its nearest, and may leave out bonds that are over about a tenth longer. So these volumes and the series leave out the new site that a vacancy's atom may take elsewhere, which its formation volume and enthalpy would include. A charged defect's values depend on where its electrons go, and have the Fermi level tied to the valence band's top unless they name the conduction band. Where a strain splits either edge, dipoles and slopes take its mean, while the series takes the highest valence state and the lowest conduction one. Under biaxial strain the crystal is a film on the named plane with a free face, and under uniaxial stress a bar along the named direction with free sides, both by linear elasticity. Slopes are for the printed orientation under each equivalent plane or direction. The series takes at each sign the one that lowers the energy most, as if the defect could turn. Each charge is oriented and turned by itself, so the difference of two charges' printed slopes needn't be a level's. The values hold only for the printed form and its copies under the host's symmetry. Any form on an unlike site or along an unlike bond (basal instead of along c, or the reverse) wasn't strained, though it can lie close in energy and have slopes of the other sign.", "notes": ["By the search it can also take the charge -2 and -1, at which it wasn't strained."], "host_crystal": {"space_group": "P6_3mc", "a_b_c_Å": {"HSE06": [3.073, 3.073, 10.056], "DD-r²SCAN": [3.069, 3.069, 10.048], "r²SCAN": [3.078, 3.078, 10.077]}, "volume_per_atom_Å3": {"HSE06": 10.28, "DD-r²SCAN": 10.25, "r²SCAN": 10.33}, "bulk_modulus_GPa": {"HSE06": 233, "DD-r²SCAN": 235, "r²SCAN": 227}, "elastic_constants_in_HSE06_GPa": {"C11": 528, "C12": 115, "C13": 58, "C33": 577, "C44": 171, "C66": 207}, "band_gap_eV": {"HSE06": 3.15, "DD-r²SCAN": 3.51, "r²SCAN": 2.61}, "gap_under_pressure_meV_per_GPa": {"HSE06": 2.4, "DD-r²SCAN": 3.0, "r²SCAN": 2.2, "G₀W₀": 4.4}, "dipole_to_add_per_unit_charge_for_the_conduction_band_in_HSE06_eV": [-2.6, -2.6, 6.7, 0.0, 0.0, 0.0]}, "states": [{"charge": 2, "net_spin_μB": 0, "structure_in_HSE06": {"point_group_within_0.1_Å": "1", "in_words": "One Si has 4 Si at 2.16 to 2.21 Å, and lies 0.15 Å from a site of C, which in the perfect crystal has 4 neighbours at a mean 1.88 Å. A site of C, which in the perfect crystal has 4 neighbours at a mean 1.88 Å, is empty, with 1 Si at 1.68 Å, 1 Si at 1.94 Å and 2 Si at 2.13 to 2.26 Å from its middle. The host's other largest moves are Si by 0.44 Å and Si by 0.37 Å.", "nearest_atoms_Å": ["Si 0.73 1.27 -0.01", "Si -1.04 0.22 0.74", "Si -2.33 -2.12 0.71", "Si 1.01 -2.26 0.74", "Si 2.56 0.40 0.74", "Si 0.81 1.42 -2.16", "Si 0.78 3.35 0.72", "Si -0.72 -1.26 -2.25"]}, "elastic_dipole_eV": {"HSE06": [25.1, 14.9, 21.4, -2.2, -0.2, -4.3], "DD-r²SCAN": [25.7, 15.4, 22.2, -2.2, -0.2, -4.5], "r²SCAN": [25.2, 15.4, 21.5, -2.2, -0.2, -4.2]}, "relaxation_volume_Å3": {"HSE06": 14.1, "DD-r²SCAN": 14.4, "r²SCAN": 14.6}, "relaxation_volume_with_the_Fermi_level_at_the_conduction_band_Å3": {"HSE06": 14.9, "DD-r²SCAN": 15.4, "r²SCAN": 15.4}, "slopes_of_the_formation_energy": {"meV_per_%_of_biaxial_strain": {"(0 0 1)": {"HSE06": -357, "DD-r²SCAN": -371, "r²SCAN": -369}}, "meV_per_%_of_strain_under_uniaxial_stress": {"[1 0 0]": {"HSE06": -202, "DD-r²SCAN": -210, "r²SCAN": -206}, "[1 1 0]": {"HSE06": -65, "DD-r²SCAN": -70, "r²SCAN": -74}, "[0 1 0]": {"HSE06": -156, "DD-r²SCAN": -163, "r²SCAN": -162}}}}, {"charge": 1, "net_spin_μB": 1, "structure_in_HSE06": {"point_group_within_0.04_Å": "1", "in_words": "One Si has 4 Si at 2.16 to 2.21 Å, and lies 0.21 Å from a site of C, which in the perfect crystal has 4 neighbours at a mean 1.88 Å. A site of C, which in the perfect crystal has 4 neighbours at a mean 1.88 Å, is empty, with 1 Si at 1.70 Å and 3 Si at 1.91 to 2.02 Å from its middle. The host's other largest moves are Si by 0.51 Å. The largest moments, in μB, are 0.19 on Si, 0.14 on Si and 0.12 on Si.", "nearest_atoms_Å": ["Si 0.70 1.25 0.00", "Si -1.09 0.23 0.77", "Si -2.30 -2.03 0.71", "Si 0.94 -2.19 0.60", "Si -0.62 -1.28 -2.02", "Si 2.56 0.41 0.71", "Si 0.83 1.41 -2.15", "Si 0.80 3.34 0.71"]}, "elastic_dipole_eV": {"HSE06": [23.9, 11.5, 21.0, 0.6, -4.3, -7.1], "DD-r²SCAN": [24.5, 12.0, 22.1, 0.7, -4.3, -7.3], "r²SCAN": [23.8, 11.8, 21.9, 0.6, -4.0, -6.9]}, "relaxation_volume_Å3": {"HSE06": 13.0, "DD-r²SCAN": 13.3, "r²SCAN": 13.6}, "relaxation_volume_with_the_Fermi_level_at_the_conduction_band_Å3": {"HSE06": 13.3, "DD-r²SCAN": 13.8, "r²SCAN": 13.9}, "slopes_of_the_formation_energy": {"meV_per_%_of_biaxial_strain": {"(0 0 1)": {"HSE06": -312, "DD-r²SCAN": -324, "r²SCAN": -318}}, "meV_per_%_of_strain_under_uniaxial_stress": {"[1 0 0]": {"HSE06": -198, "DD-r²SCAN": -205, "r²SCAN": -199}, "[1 1 0]": {"HSE06": -11, "DD-r²SCAN": -16, "r²SCAN": -19}, "[0 1 0]": {"HSE06": -160, "DD-r²SCAN": -167, "r²SCAN": -163}}}}, {"charge": 0, "net_spin_μB": 0, "structure_in_HSE06": {"point_group_within_0.1_Å": "m", "in_words": "One Si has 4 Si at 2.16 to 2.24 Å, and lies 0.28 Å from a site of C, which in the perfect crystal has 4 neighbours at a mean 1.88 Å. A site of C, which in the perfect crystal has 4 neighbours at a mean 1.88 Å, is empty, with 4 Si at 1.74 to 1.89 Å from its middle. The host's other largest moves are Si by 0.58 Å.", "nearest_atoms_Å": ["Si 0.00 -0.79 -1.16", "Si 0.00 1.31 -0.49", "Si 1.39 -0.22 1.87", "Si -1.39 -0.22 1.87", "Si 0.00 2.63 1.59", "Si 1.72 -1.98 -0.61", "Si -1.72 -1.98 -0.61", "Si 0.00 -0.93 -3.39"]}, "elastic_dipole_eV": {"HSE06": [7.6, 31.2, 14.9, -11.2, 0.0, 0.0], "DD-r²SCAN": [8.5, 32.1, 15.7, -11.5, 0.0, 0.0], "r²SCAN": [8.9, 30.8, 15.5, -11.1, 0.0, 0.0]}, "relaxation_volume_Å3": {"HSE06": 12.3, "DD-r²SCAN": 12.8, "r²SCAN": 13.0}, "slopes_of_the_formation_energy": {"meV_per_%_of_biaxial_strain": {"(0 0 1)": {"HSE06": -358, "DD-r²SCAN": -377, "r²SCAN": -370}}, "meV_per_%_of_strain_under_uniaxial_stress": {"[1 0 0]": {"HSE06": 0, "DD-r²SCAN": -9, "r²SCAN": -17}, "[1 1 0], [0 1 0]": {"HSE06": -213, "DD-r²SCAN": -221, "r²SCAN": -214}}}}], "levels": [{"transition": "(+2/+1)", "above_the_valence_band_eV": {"HSE06": 1.26, "DD-r²SCAN": 1.34, "r²SCAN": 0.84}, "growth_of_its_distance_from_the_valence_band_meV_per_GPa": {"HSE06": -7, "DD-r²SCAN": -7, "r²SCAN": -7}, "growth_of_its_distance_from_the_conduction_band_meV_per_GPa": {"HSE06": 10, "DD-r²SCAN": 10, "r²SCAN": 9}}, {"transition": "(+1/0)", "notes": ["These charges' lowest forms are different centres, on unlike sites, along unlike axes or with their parts exchanged. So this level and its shifts hold only if the defect can move from one to the other."], "above_the_valence_band_eV": {"HSE06": 1.36, "DD-r²SCAN": 1.57, "r²SCAN": 1.08}, "growth_of_its_distance_from_the_valence_band_meV_per_GPa": {"HSE06": -4, "DD-r²SCAN": -3, "r²SCAN": -4}, "growth_of_its_distance_from_the_conduction_band_meV_per_GPa": {"HSE06": 6, "DD-r²SCAN": 6, "r²SCAN": 6}}], "agreement_of_the_methods": "Each of the defect's volumes and slopes has 3 methods. Of the 19 that aren't close to zero, they differ on the sign of 1 (the uniaxial slope for the charge 0 on [1 0 0]), and their range is a median 5% of the largest size. They agree on the order of the charges' volumes.", "series_in_HSE06": {"hydrostatic_pressure": {"volume_change_%": [-1.5, 0.0, 1.5], "pressure_GPa": [3.6, 0.0, -3.38], "band_gap_eV": [3.154, 3.146, 3.137], "charge_+2": {"change_in_formation_energy_meV": [305, 0, -310], "the_same_at_the_conduction_band_meV": [322, 0, -327], "mean_distance_from_Si_to_its_4_nearest_Si_Å": [2.169, 2.177, 2.186], "mean_distance_from_an_empty_site_of_C_to_its_neighbours_Å": [1.979, 2.002, 2.024]}, "charge_+1": {"change_in_formation_energy_meV": [280, 0, -285], "the_same_at_the_conduction_band_meV": [288, 0, -294], "mean_distance_from_Si_to_its_4_nearest_Si_Å": [2.176, 2.185, 2.195], "mean_distance_from_an_empty_site_of_C_to_its_neighbours_Å": [1.887, 1.907, 1.928]}, "charge_0": {"change_in_formation_energy_meV": [266, 0, -270], "mean_distance_from_Si_to_its_4_nearest_Si_Å": [2.183, 2.192, 2.202], "mean_distance_from_an_empty_site_of_C_to_its_neighbours_Å": [1.818, 1.835, 1.851]}, "(+2/+1)_above_the_valence_band_eV": [1.232, 1.258, 1.282], "(+1/0)_between_different_centres_above_the_valence_band_eV": [1.348, 1.362, 1.377]}, "biaxial_strain_on_(0 0 1)": {"strain_%": [-2.0, -1.0, 0.0, 1.0, 2.0], "stress_GPa": [-13.71, -6.58, 0.0, 6.06, 11.62], "volume_change_per_unit_strain": 1.8, "band_gap_eV": [2.986, 3.073, 3.146, 3.145, 3.042], "rise_of_the_valence_top_beyond_its_mean_slope_meV": [14, 3, 0, 62, 158], "charge_+2": {"change_in_formation_energy_meV": [696, 354, 0, -246, -444], "the_same_at_the_conduction_band_meV": [376, 208, 0, -247, -652], "mean_distance_from_Si_to_its_4_nearest_Si_Å": [2.159, 2.168, 2.177, 2.187, 2.196], "mean_distance_from_an_empty_site_of_C_to_its_neighbours_Å": [1.958, 1.979, 2.002, 2.025, 2.047]}, "charge_+1": {"change_in_formation_energy_meV": [560, 298, 0, -265, -522], "the_same_at_the_conduction_band_meV": [400, 226, 0, -266, -626], "mean_distance_from_Si_to_its_4_nearest_Si_Å": [2.164, 2.175, 2.185, 2.196, 2.207], "mean_distance_from_an_empty_site_of_C_to_its_neighbours_Å": [1.866, 1.887, 1.907, 1.928, 1.95]}, "charge_0": {"change_in_formation_energy_meV": [658, 344, 0, -371, -765], "mean_distance_from_Si_to_its_4_nearest_Si_Å": [2.167, 2.18, 2.192, 2.205, 2.218], "mean_distance_from_an_empty_site_of_C_to_its_neighbours_Å": [1.789, 1.811, 1.835, 1.859, 1.884]}, "(+2/+1)_above_the_valence_band_eV": [1.122, 1.203, 1.258, 1.238, 1.18], "(+1/0)_between_different_centres_above_the_valence_band_eV": [1.459, 1.408, 1.362, 1.256, 1.118], "notes": ["At +2%, the two levels of the charge +1 are in reverse order, so these forms give it no stable range there, though another of its centres might."]}, "uniaxial_stress_along_[1 0 0]_unless_another_is_named": {"strain_%": [-1.0, 0.0, 1.0], "stress_GPa": [-5.12, 0.0, 4.87], "volume_change_per_unit_strain": 0.71, "band_gap_eV": [3.04, 3.146, 3.068], "rise_of_the_valence_top_beyond_its_mean_slope_meV": [55, 0, 50], "charge_+2": {"direction": ["[1 1 0]", null, "[1 0 0]"], "change_in_formation_energy_meV": [168, 0, -113], "the_same_at_the_conduction_band_meV": [-43, 0, -269], "mean_distance_from_Si_to_its_4_nearest_Si_Å": [2.175, 2.177, 2.183], "mean_distance_from_an_empty_site_of_C_to_its_neighbours_Å": [1.999, 2.002, 2.014]}, "charge_+1": {"direction": ["[1 1 0]", null, "[1 0 0]"], "change_in_formation_energy_meV": [60, 0, -158], "the_same_at_the_conduction_band_meV": [-46, 0, -236], "mean_distance_from_Si_to_its_4_nearest_Si_Å": [2.182, 2.185, 2.191], "mean_distance_from_an_empty_site_of_C_to_its_neighbours_Å": [1.904, 1.907, 1.918]}, "charge_0": {"direction": ["[1 0 0]", null, "[1 1 0]"], "change_in_formation_energy_meV": [-12, 0, -219], "mean_distance_from_Si_to_its_4_nearest_Si_Å": [2.188, 2.192, 2.198], "mean_distance_from_an_empty_site_of_C_to_its_neighbours_Å": [1.825, 1.835, 1.843]}, "(+2/+1)_above_the_valence_band_eV": [1.149, 1.258, 1.212], "(+1/0)_between_different_centres_above_the_valence_band_eV": [1.289, 1.362, 1.301]}}, "run_times": ["HSE06 relaxation and search for lower states of the perfect supercell, in the DFT code (400 atoms): 36 s on one H200.", "HSE06 relaxation and search for lower states, in the DFT code, 3 runs (399 atoms): 31 to 36 s each on one H100.", "HSE06 relaxations and searches for lower states under strain of the perfect supercell, in the DFT code, 3 runs (400 atoms): 63 to 113 s each on one H200.", "HSE06 relaxations and searches for lower states under strain of the perfect supercell, in the DFT code (400 atoms): 61 s on one H100.", "HSE06 relaxations and searches for lower states under strain, in the DFT code, 3 runs (399 atoms): 186 to 209 s each on one H100.", "DD-r²SCAN relaxation and search for lower states of the perfect supercell, in the DFT code (400 atoms): 45 s on one H100.", "DD-r²SCAN relaxation and search for lower states, in the DFT code, 3 runs (399 atoms): 44 to 59 s each on one H100.", "r²SCAN relaxation and search for lower states of the perfect supercell, in the DFT code (400 atoms): 122 s on 16 vCPUs (AMD EPYC).", "r²SCAN relaxation and search for lower states, in the DFT code, 3 runs (399 atoms): 189 to 411 s each on 16 vCPUs (AMD EPYC 9755)."]}